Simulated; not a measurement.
{"series": "Core-level shifts of the host's atoms around a guest on a site of O next to a vacancy of Zn in wurtzite ZnO", "what_changes": "the guest and the charge, and with them at times the shape or the kind of site", "about": "These values are gathered from the members' own records, and the series may have further members that aren't given here. A pair of members is compared in the methods that have both. The methods disagree on it if two put it in opposite orders, each by more than any stated margin, and it's otherwise too close to tell if one is within that margin. Signs are counted likewise. A percentage is null where the mean size is within the margin. Agreement between methods doesn't show that they're right.", "quantities": [{"quantity": "the Zn 2p shift of the defect's own Zn, or else of the one whose bonds it changes most, or if our count of bonds finds none, of the one within 5.5 Å that has the largest initial-state shift, against its own site in the perfect crystal (or, if it's on none, the mean of the sites), in eV", "methods_and_checks": ["Each is a ΔSCF shift in VASP, with a whole core hole, on r²SCAN's structure in a cell of 140 sites, and is positive for a higher binding energy. A small v is a vacancy. This method missed its lab check: r²SCAN's shifts of hosts' atoms were a mean 56% off those measured for the same bonds at surfaces, at interfaces and in films, mostly too large at charged defects and too small at neutral ones, and its shifts of guests were 89% off. That of Si–H in silicon had the wrong sign, and no metal's line was checked."], "members": [{"member": "F_O–v_Zn(-1)", "note": "The Zn is on or near a site of its own, 2.0 Å from the nearest part of the defect, and has 3 O at 1.93 to 1.95 Å and 1 F at 2.04 Å. Another Zn's initial-state shift in r²SCAN is the other way, -0.70 eV against this one's +0.04.", "r²SCAN": 0.17, "HSE06": 0.2, "PBEsol": 0.13}, {"member": "S_O–v_Zn(-2)", "note": "The Zn is on or near a site of its own, 2.2 Å from the nearest part of the defect, and has 3 O at 1.98 to 1.99 Å and 1 S at 2.24 Å.", "r²SCAN": -0.68, "HSE06": -0.73, "PBEsol": -0.65}, {"member": "S_O–v_Zn(0)", "note": "The Zn is on or near a site of its own, 2.0 Å from the nearest part of the defect, and has 3 O at 1.97 to 1.98 Å and 1 S at 2.36 Å. Another Zn's initial-state shift in r²SCAN is the other way, -0.37 eV against this one's +0.66.", "r²SCAN": 0.28, "HSE06": 0.31, "PBEsol": 0.25}], "agreement": {"margin": 0.1, "all methods": {"on_each_member's_sign": {"agree": 3, "disagree": 0}, "on_each_pair's_order": {"agree": 3, "disagree": 0}}, "HSE06 against r²SCAN": {"on_each_member's_sign": {"agree": 3, "disagree": 0}, "on_each_pair's_order": {"agree": 3, "disagree": 0}, "mean_difference": 0.00333, "mean_absolute_difference_as_percent_of_the_mean_size": 9.7, "mean_absolute_difference_in_changes_between_members_as_percent_of_their_mean_size": 8.3}, "PBEsol against r²SCAN": {"on_each_member's_sign": {"agree": 3, "disagree": 0}, "on_each_pair's_order": {"agree": 3, "disagree": 0}, "mean_difference": -0.0133, "mean_absolute_difference_as_percent_of_the_mean_size": 8.8, "mean_absolute_difference_in_changes_between_members_as_percent_of_their_mean_size": 7.3}}}, {"quantity": "the O 1s shift of any O that is bonded to H, or else of the defect's own O, or else of the one whose bonds it changes most, or if our count of bonds finds none, of the one within 5.5 Å that has the largest initial-state shift, against its own site in the perfect crystal (or, if it's on none, the mean of the sites), in eV", "methods_and_checks": ["Each is a ΔSCF shift in VASP, with a whole core hole, on r²SCAN's structure in a cell of 140 sites, and is positive for a higher binding energy. A small v is a vacancy. This method missed its lab check: r²SCAN's shifts of hosts' atoms were a mean 56% off those measured for the same bonds at surfaces, at interfaces and in films, mostly too large at charged defects and too small at neutral ones, and its shifts of guests were 89% off. That of Si–H in silicon had the wrong sign, and no metal's line was checked."], "members": [{"member": "F_O–v_Zn(-1)", "note": "The O is on or near a site of its own, 2.1 Å from the nearest part of the defect, and has 3 Zn at 1.88 to 1.89 Å.", "r²SCAN": -1.49, "HSE06": -1.56, "PBEsol": -1.43}, {"member": "S_O–v_Zn(-2)", "note": "The O is on or near a site of its own, 2.3 Å from the nearest part of the defect, and has 3 Zn at 1.88 to 1.89 Å.", "r²SCAN": -1.86, "HSE06": -1.94, "PBEsol": -1.77}, {"member": "S_O–v_Zn(0)", "note": "The O is on or near a site of its own, 1.7 Å from the nearest part of the defect, and has 1 S at 1.76 Å and 3 Zn at 2.07 to 2.18 Å. Another O's initial-state shift in r²SCAN is the other way, -1.21 eV against this one's +1.57.", "r²SCAN": 1.38, "HSE06": 1.52, "PBEsol": 1.23}], "agreement": {"margin": 0.1, "all methods": {"on_each_member's_sign": {"agree": 3, "disagree": 0}, "on_each_pair's_order": {"agree": 3, "disagree": 0}}, "HSE06 against r²SCAN": {"on_each_member's_sign": {"agree": 3, "disagree": 0}, "on_each_pair's_order": {"agree": 3, "disagree": 0}, "mean_difference": -0.00333, "mean_absolute_difference_as_percent_of_the_mean_size": 6.1, "mean_absolute_difference_in_changes_between_members_as_percent_of_their_mean_size": 6.8}, "PBEsol against r²SCAN": {"on_each_member's_sign": {"agree": 3, "disagree": 0}, "on_each_pair's_order": {"agree": 3, "disagree": 0}, "mean_difference": 0.0, "mean_absolute_difference_as_percent_of_the_mean_size": 6.3, "mean_absolute_difference_in_changes_between_members_as_percent_of_their_mean_size": 7.4}}}]}